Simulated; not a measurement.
{"material": "I4₁md NbAs(001) on Fm-3m LaAs(100)", "family": "metals on semiconductors and insulators", "design": {"substrate": "LaAs", "film": "NbAs", "fit": 1}, "method": "Our DFT code. r²SCAN+rVV10 with PAW at 480 eV and a dipole correction, on two stoichiometric slabs that meet at one interface, in vacuum. A metal's slab is about 12 Å thick, and another's about 18 to 22 Å, or less in the densest crystals. The learned potential PET-MAD, with D3, thins the strained film, relaxes each slab's far face, and searches the placings of a few stored endings. It moves a magnetic metal, and some other magnets, only as a whole, and those thin as a usual metal does. For up to three pairs of endings, DFT then relaxes up to 6 Å on each side of the interface, with the rest of the film rigid, and the same atoms of each slab alone. The values are those of the pair with the highest work of separation less the cost of its two cuts, which is the potential's less what the bare slabs gain in DFT. Band edges are the unstrained bulk crystals' in HSE06, plus spin–orbit shifts from r²SCAN in VASP where an element is as heavy as Cu (in a magnet, only with Se, Br, Te or I). They are lined up by the atoms' potentials in each slab's middle, and followed to the interface along any field there. Where a metal's carriers enter r²SCAN's own bands, they are read just behind the relaxed atoms. The crystals were relaxed once beforehand in VASP's r²SCAN+rVV10, and PET-MAD ranked their faces.", "check_against_measurements": {"summary": "The barriers were compared with published measurements on 249 pairs, whatever face was measured and with a pair's two barriers related by its measured gap, and were 0.45 eV off for electrons and 0.53 for holes (root mean square), with the largest misses on wide gaps. Their differences between two substrates under one metal beat predicting none, though for electrons only narrowly without the gaps of over 5 eV, but those between two metals on one substrate didn't: they were 0.44 eV off against 0.38, though 70% of those measured at 0.2 eV or more had the right sign. The works were compared with those of 62 pairs, mostly from liquid drops on ceramics or glass and then raised by 28% (the median by which the solid metals' calculated surface energies exceed their liquids' measured surface tensions), and were 0.76 J/m² too high on average, most of all on nitrides, SiC and diamond, and their differences were worse than predicting none (1.04 against 0.54 J/m²). The dipole is unchecked. Where two metals' barriers were calculated to differ by 0.65 eV or more, the measured difference was typically a third of that, so a ranking of metals is the calculation's, and may not hold in real contacts. The 25 electron barriers that were calculated at 0.6 eV or less, with 1.5 eV or more for holes, were 0.5 eV too low on average. About a fifth of the library was added after this comparison: most of its magnets, ordered alloys and semimetals, every crystal of over 24 atoms, and those with Pr, Nd or a noble gas. Eleven electron barriers with those metals, seven of them Cr's, were then 0.77 eV off, or 0.43 without Cr on BN, which was 2.2 eV too low. Three more were stopped unfinished.", "properties": {"electron barrier": {"bar": "missed, with an error in a change of substrate of 0.63 eV, against a bar of 0.40 and 1.31 for predicting no change", "least_change_taken_as_resolved": "0.65 eV"}, "hole barrier": {"bar": "missed, with an error in a change of substrate of 0.80 eV, against a bar of 0.40 and 1.71 for predicting no change", "least_change_taken_as_resolved": "0.8 eV"}}, "failed": {"a barrier's change between two metals on one substrate": "an error of 0.44 eV, against a bar of 0.40 and 0.38 for predicting no change", "work of separation": "an error in a change of 1.04 J/m², against a bar of 0.45 and 0.54 for predicting no change"}}, "known_limit": "Against measurements of liquid metals on crystals with a gap, this method's works of separation did worse than predicting no change. They are those of ideal, clean faces, and can be many times the measured ones, above all on diamond, SiC and nitrides. Our DFT code often warns that a k-mesh, which is shifted off Γ, lacks the crystal's symmetry. For 107 bulk crystals with that warning, the HSE06 gaps were within 0.1 eV of VASP's. Its effect on the slabs is untested.", "no_result": "LaAs has no gap in HSE06 with spin–orbit coupling.", "run_times": ["r²SCAN+rVV10 potentials and edges of a bulk crystal in our DFT code (2 atoms): 5 s on 16 vCPUs (AMD EPYC).", "HSE06 band edges of a bulk crystal in our DFT code (2 atoms): 5 s on 16 vCPUs (AMD EPYC).", "structure search with the learned potential PET-MAD and D3 (144 atoms): 133 s on 16 vCPUs (AMD EPYC)."]}